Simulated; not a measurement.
{"formula": "Y2Au3Si", "space_group": "Fmmm", "property": "orbital make-up of the electronic states", "method": {"name": "r²SCAN, with Löwdin's projections of the states", "program": "our DFT code", "known_error": "In our tests on 61 crystals, our DFT code and VASP agreed within 0.05 eV on a centre and 1 point on a share nine times in ten, but another choice of orbitals often changes a share by 10 to 60% of itself, and typically moves a centre by 0.1 eV, or by 0.3 for an early metal's d and 0.7 for a metal's p."}, "notes": ["Our DFT code projects the states on free atoms' orbitals, made orthogonal by Löwdin's method, and our own script averages over energy, so counts and shares are approximate.", "A shell's centre is the mean energy of the middle 80% of its filled states, over all its element's atoms, and its marks are the means around their 10% and 90% points. Its count includes its share of the bonds, so a formally empty shell has one too.", "Energies are from the Fermi level, and states are counted down to −12 eV, or −17 for Y 4d and Si 3p. A shell may have gaps between its marks, so its centre is a mean and needn't be a level. Weight in a distant band can pull a mark far out, and the centre too.", "Densities of states are of both spins, and are converged to about 5%, except beside narrow peaks and in dips. Those at the Fermi level are averaged over about 0.1 eV, so beside a steep edge they take in its tail.", "The rest of the states lies in shells that aren't named, such as most elements' outer s, or in no orbital, as between the atoms. Most metals' empty p shells aren't projected on, so their neighbours' counts and shares take in part of that weight.", "The d shell of Y is wide enough to take in part of the neighbours' states, so its weight in the filled states and at the Fermi level can be too high.", "These states are calculated without spin–orbit coupling, which would split Au 5d."], "values": {"filled_shells": {"Y 4d": {"electrons_per_atom": 2.1, "centre_eV": -2.76, "lower_mark_eV": -6.6, "upper_mark_eV": -0.2}, "Au 5d": {"electrons_per_atom": 9.6, "centre_eV": -5.02, "lower_mark_eV": -6.3, "upper_mark_eV": -3.6}, "Si 3p": {"electrons_per_atom": 3.3, "centre_eV": -2.96, "lower_mark_eV": -6.4, "upper_mark_eV": -0.4}}, "states_at_the_fermi_level_per_eV_per_atom": 0.58, "mean_states_per_eV_per_atom_in_ranges_from_the_fermi_level": {"−1.5 to 0 eV": 0.51, "−0.3 to 0 eV": 0.69, "0 to 0.3 eV": 0.43, "0 to 1.5 eV": 0.46}, "shares_at_the_fermi_level_percent": {"Y 4d": 48, "Si 3p": 19, "Au 5d": 8, "the rest": 25}, "states_at_the_fermi_level_per_eV_per_atom_of_its_element": {"Y 4d": 0.84, "Au 5d": 0.094, "Si 3p": 0.65}}, "structure": {"cell": {"a": 7.214, "b": 8.973, "c": 15.611}, "sites": [["Y", "8f", 0.25, 0.25, 0.25], ["Y", "8g", 0.2395, 0, 0], ["Au", "8i", 0, 0, 0.176], ["Au", "16m", 0, 0.2366, 0.4128], ["Si", "8i", 0, 0, 0.3351]], "relaxed_in": "r²SCAN", "starting_structure": "a guess, made by putting other elements into a known structure and scaling its cell"}, "ground_state": {"method": "r²SCAN", "program": "our DFT code", "energy_above_hull_meV_per_atom": 54, "magnetic_order": "none"}, "notes_on_the_results": {"notes": ["Within 1.5 eV of the Fermi level the density of states, per eV and atom and averaged over about 0.1 eV, is highest (0.70) at −0.10 eV. It stays above half of that from −1.78 to +0.28 eV, which reaches beyond those 1.5 eV. Within 1.5 eV of the Fermi level it is lowest (0.30) at +0.40 eV."]}, "run_times": {"this_property": ["Our DFT code, r²SCAN single point with density of states (12 atoms, 7×7×7 k-mesh, 13×13×13 k-mesh for the density of states): 44 s on 16 vCPUs (AMD EPYC)."]}}